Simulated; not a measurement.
{"formula": "Gd(SeO3)F", "space_group": "P-1", "property": "band gap", "method": {"name": "HSE06, without phonons or spin–orbit coupling", "program": "dft", "known_error": "In our tests on crystals other than halides to which it gave 4 to 6 eV, HSE06 missed 14 measured band gaps by 0.4 eV on average, nearly always too narrow, and 28 edges of absorption by as much, either way."}, "notes": ["The least direct gap is taken within one spin.", "HSE06's band edges were sought on its k-mesh, at points where the ground state's bands lie at or near their edges, and where its own levels pointed to a narrower gap. So a place that symmetry doesn't fix is usually taken from those bands, and is only rough.", "HSE06 with spin–orbit coupling isn't set up here for magnets.", "Coordinates of k are in the reciprocal axes of the conventional cell.", "The remaining notes are on the crystal's structure and ground state.", "r²SCAN can choose the wrong magnetic order, or give one to a crystal that really has none."], "caution": "The crystal's structure or ground state is in some doubt; see the notes after the results.", "values": {"band_gap_eV": 5.73, "gap_type": "indirect", "valence_top_at": "near k = (−0.49, 0.07, 0.36)", "conduction_bottom_at": "zone-boundary point k = (0.5, −0.5, 0)", "least_direct_gap_eV": 5.82, "least_direct_gap_at": "near k = (−0.49, 0.07, 0.36)", "band_gap_with_spin_orbit_eV": null}, "structure": {"cell": {"a": 4.45, "b": 6.591, "c": 7.055, "alpha": 92.57, "beta": 95.08, "gamma": 96.82}, "sites": [["Gd", "2i", 0.0434, 0.1385, 0.2581], ["Se", "2i", 0.1813, 0.3547, 0.779], ["O", "2i", 0.0133, 0.1842, 0.9281], ["O", "2i", 0.085, 0.4917, 0.269], ["O", "2i", 0.1233, 0.1781, 0.5878], ["F", "2i", 0.4558, 0.8368, 0.76]], "relaxed_in": "r²SCAN", "starting_structure": "a guess, made by putting other elements into another crystal's structure, and relaxing or resizing it with learned potentials"}, "ground_state": {"method": "r²SCAN", "program": "dft", "energy_above_hull_meV_per_atom": 26, "band_gap_eV": 4.47, "magnetic_order": "ferromagnetic", "kind_of_order_is_decided_in_this_method": false}, "notes_on_the_results": {"notes": ["Both edges belong to the majority spin.", "The remaining notes are on the crystal's structure and ground state.", "Another structure of this formula, one built by analogy with a form of HoSeO₃F, in space group P2_1/c, lies 18 meV per atom below the crystal.", "The magnetic order is undecided, since the lowest states are too close to rank with confidence.", "The gap depends on the order: in r²SCAN and on the same k-points, another state, with opposed spins and no net moment, has a gap that is 0.09 eV wider."]}, "run_times": {"this_property": ["HSE06 single point with band energies, 2 runs (12 atoms, 32 k-points, spin-polarised): 20 s (bands at 1 k-point) and 39 s (bands at 5 k-points) on 16 vCPUs (AMD EPYC)."]}}